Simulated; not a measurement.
{"reaction": "Ru(C2H5)Cp(CO)2 + Si2H6 → Ru(SiH3)Cp(CO)2 + SiH3CH2CH3", "what": "Silylation in the gas: C2H5 on Ru changes places with SiH3 on the Si of Si2H6.", "abbreviations": {"Cp": "cyclopentadienyl, C5H5"}, "about": "One reaction of two uncharged molecules in the gas. The first is a precursor for atomic layer or chemical vapour deposition, a fragment of one or the product of its earlier exchanges, and the other a co-reactant, etchant, by-product or radical that it may meet. Such reactions run where doses overlap, and are only analogues of those on a surface. The reaction was listed by rule, so the same pair may react faster in another way, and its molecules may never have been made. Each is taken as a monomer, though some, such as BH3 and many of Al's, dimerise. Formulas show which atoms are joined, and no multiple bonds.", "method": {"program": "PySCF 2.15.1, in Gaussian basis sets with density fitting. Elements beyond Kr have scalar-relativistic core potentials, and lighter ones no relativity.", "search": "The learned potential OrbMol-v2 searched each molecule's shapes, conformers and spins. It sought the path from random guesses with the bonds half made, and by drawing the free molecules together, and followed each saddle down on both sides. Isomers of one complex are taken to interconvert freely.", "structures": "The lowest few forms of each molecule and the lowest path's saddles were relaxed in ωB97X-D3(BJ), in def2-TZVP with def2-SVP on C and H. So were that path's intermediates, and the reactants' complex and the deepest one where the potential binds them by over 34 kJ/mol, in one whole spin. That functional also gave the harmonic vibrations (by finite differences), the dipoles, the Mayer bond orders and the Hirshfeld charges, whose free atoms are spherical, spin-restricted Hartree–Fock ones.", "energies": "Single points on those structures in def2-TZVPD, with no counterpoise correction. ωB97M-V is the main method, and each molecule has the spin that is lowest in it. Open shells are unrestricted, and so is a singlet saddle, pair's complex or molecule with a partly filled d shell, where ωB97X-D3(BJ) finds that lower. Those states were tested for stability only in that functional, from which the others start. The d⁰ molecules of Cr, Ru and Os were tested too, unless a doubt says otherwise, but are taken as open shells only where all four functionals prefer that by 8 kJ/mol or more, since exact exchange favours it. Other singlet molecules are restricted and untested. r²SCAN has no exact exchange, and usually puts barriers too low. Spin–orbit coupling is left out, but for the levels of free O, OH and halogen atoms, which are from separate first-order PBE0 runs in our DFT code.", "thermal_terms": "Ideal gases at 1 bar, of rigid rotors with unscaled harmonic vibrations, each in one conformer. The entropy of modes under about 100 cm⁻¹ is damped by Grimme's formula. All the methods share these terms.", "rates": "Transition-state theory from the free reactants over each saddle, with Eckart's tunnelling. That is in series with their meeting, as hard spheres 5 Å across, and with the products' parting, by detailed balance with such a meeting (or for a single product, with its falling apart at kT/h). They're forward rates, in the limit of high pressure, with any complex in a steady state. An error of 10 kJ/mol changes one eightfold at 300 °C. The shared entropies' error can be tenfold too, and isn't in the spread."}, "known_errors": ["Against measurements on small molecules, ωB97M-V missed three of our five marks. Its reaction enthalpies are off by 7 kJ/mol on average (8%) in 27 cases with no transition metal, which passed, and by 20 (24%) in 14 with one, which missed. Its 16 rates of abstraction are off threefold on average, which passed. Its 12 other rates are off twentyfold, and their changes between like cases by 106%, which missed. The worst are its only two of transition metals: Ti(NMe2)4 with NH3 is ten million times too slow, for no known reason, and Fe(CO)4 with H2, which changes spin, 20,000 times too fast. Its 20 activation energies are off by 7 kJ/mol (42%), which missed. In that order CCSD(T), which lacks that Ti case, is off by 6%, 16%, elevenfold, eightfold and 21%. Four more cases have no calculated rate. Nearly all the rates are of silanes and germanes, and none is of Mo, W, Ru, Rh or Ir, nor of an exchange between centres, a silylation, an addition to an oxo or a transfer of O.", "In 47 random cases with a rate, most of them small, a separate search from other random starts gave one over ten times higher in 1 (2%), by 300,000 times, and over ten times lower in 2.", "DFT refines only the potential's lowest saddle for a stage, unless that fails. "], "molecules": {"Ru(C2H5)Cp(CO)2": {"spin": "singlet", "reacting_bonds": ["Ru–C 2.13 Å, order 0.91"], "charges_e": ["Ru +0.33"], "dipole_D": 2.94, "symmetry_number": 1}, "Si2H6": {"spin": "singlet", "reacting_bonds": ["Si–Si 2.33 Å, order 0.95"], "charges_e": ["Si +0.20"], "dipole_D": 0.0, "symmetry_number": 6}, "Ru(SiH3)Cp(CO)2": {"spin": "singlet", "reacting_bonds": ["Ru–Si 2.36 Å, order 0.90"], "charges_e": ["Ru +0.25"], "dipole_D": 4.08, "symmetry_number": 1}, "SiH3CH2CH3": {"spin": "singlet", "reacting_bonds": ["Si–C 1.87 Å, order 1.06"], "charges_e": ["Si +0.30"], "dipole_D": 0.87, "symmetry_number": 1}}, "reaction_enthalpy_at_298_K_kJ_mol": {"ωB97M-V": -124.4, "PW6B95-D3(BJ)": -117.3, "PBE0-D3(BJ)": -116.8, "r²SCAN-D4": -111.5, "range": "12.9 kJ/mol, 11% of their mean size", "signs": "agree"}, "of_which_zero_point_kJ_mol": 3.0, "reaction_entropy_at_298_K_J_mol_K": 9.1, "ωB97M-V_reaction_free_energy_at_1_bar_kJ_mol": {"100 °C": -127.8, "200 °C": -128.6, "300 °C": -129.4, "400 °C": -130.2}, "paths": [{"whole_spin": "singlet", "tries": 320, "path": "The lowest found. A lower one may exist.", "another_search": "Those tries were in two searches, of which the other found no path.", "stages": [{"imaginary_mode_cm-1": "246i", "enthalpy_over_the_free_reactants_at_298_K_kJ_mol": {"ωB97M-V": 166.7, "PW6B95-D3(BJ)": 170.1, "PBE0-D3(BJ)": 164.4, "r²SCAN-D4": 172.6, "range": "8.2 kJ/mol, 5% of their mean size", "signs": "agree"}, "of_which_zero_point_kJ_mol": 6.0, "entropy_at_298_K_J_mol_K": -186.3, "parting": ["Ru–C 2.26 Å, order 0.56", "Si–Si 2.69 Å, order 0.38"], "forming": ["Ru–Si 2.45 Å, order 0.67", "Si–C 2.33 Å, order 0.40"], "other_bonds_between_the_two": ["Ru–Si 2.23 Å, order 0.82", "Ru–H 1.79 Å, order 0.34"], "charge_on_the_first_reactants_atoms_e": -0.01, "structure_Å": "Ru 0.00 0.00 0.00; C -1.08 -0.03 1.99; H -1.82 0.77 2.14; H -0.19 0.35 2.52; C -1.54 -1.35 2.60; H -0.78 -2.14 2.48; H -1.75 -1.24 3.68; H -2.47 -1.75 2.14; C -0.26 2.82 1.03; H -1.09 3.16 0.41; C 0.87 2.01 0.55; H 1.35 2.35 -0.38; C 1.76 1.89 1.73; H 2.74 1.43 1.71; C 1.14 2.46 2.81; H 1.54 2.49 3.83; C -0.12 3.04 2.37; H -0.82 3.58 3.02; C 0.94 0.09 -1.67; O 1.47 0.14 -2.68; C 1.41 -0.86 0.94; O 2.21 -1.41 1.53; Si -2.20 -0.32 -0.04; H -2.88 -1.08 -1.12; H -1.37 0.92 -0.70; H -3.34 0.21 0.75; Si -0.50 -2.29 -0.70; H -1.61 -3.01 0.00; H -0.81 -2.40 -2.15; H 0.70 -3.13 -0.43"}]}], "rates": {"°C": [100, 200, 300, 400], "log10_rate_constant_cm3_per_molecule_and_s": {"ωB97M-V": [-39.5, -34.4, -31.1, -28.7], "PW6B95-D3(BJ)": [-40.0, -34.8, -31.4, -29.0], "PBE0-D3(BJ)": [-39.2, -34.2, -30.9, -28.5], "r²SCAN-D4": [-40.3, -35.1, -31.6, -29.2], "range": [1.1, 0.9, 0.7, 0.7]}, "ωB97M-V_log10_chance_per_collision": [-30.0, -25.0, -21.7, -19.3], "ωB97M-V_limited_at_300_°C_by": "a saddle", "ωB97M-V_tunnelling_factor_at_the_highest_saddle": [1.0, 1.0, 1.0, 1.0]}, "doubts": ["Some of these results are doubtful; see the notes after them."], "notes_on_the_results": {"doubts": ["On the potential the singlet saddle's descent towards the reactants stops in a strained form, about 128 kJ/mol over them. The way between the two wasn't sought, so the barrier may be higher."]}, "run_times": ["search over shapes, conformers and spins, with the learned potential OrbMol-v2, 4 runs (8 to 22 atoms): 15 to 219 s each on 4 vCPUs (AMD EPYC, Intel Xeon).", "ωB97X-D3(BJ) relaxations and vibrations, and single points in four functionals, in PySCF, 2 runs (19 to 22 atoms): 4,046 to 5,293 s each on 8 vCPUs (AMD EPYC).", "ωB97X-D3(BJ) relaxations and vibrations, and single points in four functionals, in PySCF, 2 runs (8 to 11 atoms): 60 to 109 s each on 4 vCPUs (AMD EPYC).", "search for a reaction's path, with the learned potential OrbMol-v2, 2 runs (30 atoms): 2,622 to 3,881 s each on 16 vCPUs (AMD EPYC).", "ωB97X-D3(BJ) saddle search and vibrations, and single points in four functionals, in PySCF (30 atoms): 3,486 s on 16 vCPUs (AMD EPYC)."]}